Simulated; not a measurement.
{"formula": "YPd3Sb2", "space_group": "C2/m", "property": "plasma frequency and Fermi velocity", "method": {"name": "r²SCAN", "program": "The DFT code and BoltzTraP2 26.3.1", "known_error": "In our tests on 28 metals, its plasma frequencies missed the measured ones by 13% in the median and were mostly too high, most of all in the magnets Fe and FeSn, at 1.7 and 2.6 times the measured."}, "notes": ["BoltzTraP2 interpolated the bands from 1231 irreducible k-points. The sums over the Fermi surface are at 300 K, without spin–orbit coupling. The plasma frequency is Drude's, unscreened. All electrons are taken to have one mean free path λ, which isn't calculated. Correlations that make electrons heavier are left out."], "values": {"plasma_frequency_eV": 2.59, "rms_fermi_velocity_1e5_m_per_s": 3.92, "resistivity_times_mean_free_path_1e-16_ohm_m2": 30.8, "lowest_plasma_frequency_eV": 1.8, "highest_plasma_frequency_eV": 3.42, "resistivity_times_mean_free_path_along_best_axis_1e-16_ohm_m2": 19.6, "resistivity_times_mean_free_path_along_worst_axis_1e-16_ohm_m2": 55.8}, "structure": {"cell": {"a": 17.463, "b": 4.261, "c": 10.277, "beta": 106.96}, "sites": [["Y", "2a", 0, 0, 0], ["Y", "4i", 0.1606, 0, 0.7046], ["Pd", "2d", 0, 0.5, 0.5], ["Pd", "4i", 0.0427, 0, 0.3257], ["Pd", "4i", 0.2166, 0, 0.3922], ["Pd", "4i", 0.3179, 0, 0.0331], ["Pd", "4i", 0.3899, 0, 0.8172], ["Sb", "4i", 0.195, 0, 0.1304], ["Sb", "4i", 0.3621, 0, 0.5458], ["Sb", "4i", 0.457, 0, 0.2164]], "relaxed_in": "r²SCAN", "starting_structure": "a guess, made by putting other elements into a known structure and scaling its cell"}, "ground_state": {"method": "r²SCAN", "program": "dft", "energy_above_hull_meV_per_atom": 62, "magnetic_order": "none"}, "notes_on_the_results": {"notes": ["The plasma frequency is 3.42 eV along b, 2.29 at 4° from [101] and 1.80 at 21° from c, with a root mean square of 2.59. On their own k-mesh, these sums have 0.34 states per eV and atom at the Fermi level.", "The resistivity times λ is 19.6 × 10⁻¹⁶ Ω m² along b, 35.2 at 8° from [101] and 55.8 at 22° from [10−1], with a harmonic mean of 30.8."]}, "run_times": {"this_property": ["r²SCAN single point with band energies, 8 runs (18 atoms, 144 k-points): from 35 s (bands at 69 k-points) to 1.8 min (bands at 616 k-points) on 16 vCPUs (Intel Xeon), summing to 10 min.", "BoltzTraP2, band interpolation and Boltzmann transport, 4 runs (18 atoms, 8 bands): from 3 s (176 irreducible k-points) to 7 s (1,231 irreducible k-points) on 4 vCPUs (AMD EPYC), summing to 17 s.", "Together these used 2.7 vCPU-hours."]}}